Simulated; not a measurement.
{"formula": "Li2HfPd2", "space_group": "I4/mmm", "property": "plasma frequency and Fermi velocity", "method": {"name": "r²SCAN", "program": "The DFT code and BoltzTraP2 26.3.1", "known_error": "In our tests on 28 metals, its plasma frequencies missed the measured ones by 13% in the median and were mostly too high, most of all in the magnets Fe and FeSn, at 1.7 and 2.6 times the measured."}, "notes": ["BoltzTraP2 interpolated the bands from 212 irreducible k-points. The sums over the Fermi surface are at 300 K, without spin–orbit coupling. The plasma frequency is Drude's, unscreened. All electrons are taken to have one mean free path λ, which isn't calculated. Correlations that make electrons heavier are left out."], "values": {"plasma_frequency_eV": 4.79, "rms_fermi_velocity_1e5_m_per_s": 5.66, "resistivity_times_mean_free_path_1e-16_ohm_m2": 13.0, "lowest_plasma_frequency_eV": 4.3, "highest_plasma_frequency_eV": 5.02, "resistivity_times_mean_free_path_along_best_axis_1e-16_ohm_m2": 12.7, "resistivity_times_mean_free_path_along_worst_axis_1e-16_ohm_m2": 13.5}, "structure": {"cell": {"a": 3.286, "c": 15.003}, "sites": [["Li", "4e", 0, 0, 0.2026], ["Hf", "2a", 0, 0, 0], ["Pd", "4e", 0, 0, 0.3995]], "relaxed_in": "r²SCAN", "starting_structure": "a guess, made by putting other elements into another crystal's structure, and relaxing or resizing it with learned potentials"}, "ground_state": {"method": "r²SCAN", "program": "dft", "energy_above_hull_meV_per_atom": 0, "magnetic_order": "none"}, "notes_on_the_results": {"notes": ["The plasma frequency is 5.02 eV in the ab plane and 4.30 along c, with a root mean square of 4.79. On their own k-mesh, these sums have 0.44 states per eV and atom at the Fermi level.", "The resistivity times λ is 12.7 × 10⁻¹⁶ Ω m² in the ab plane and 13.5 along c, with a harmonic mean of 13.0."]}, "run_times": {"this_property": ["r²SCAN single point with band energies, 3 runs (5 atoms, 576 k-points): from 8 s (bands at 108 k-points) to 19 s (bands at 320 k-points) on 4 vCPUs (Intel Xeon), summing to 35 s.", "BoltzTraP2, band interpolation and Boltzmann transport, 2 runs (5 atoms, 3 bands): 11 s (108 irreducible k-points) and 11 s (212 irreducible k-points) on 4 vCPUs (AMD EPYC).", "Together these used 3.8 vCPU-minutes."]}}